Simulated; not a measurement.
{"property": "binding of a point defect to a dislocation", "host": "Nb", "host_structure": "bcc", "dislocation": "1/2⟨111⟩ edge dislocation", "burgers_vector": "1/2⟨111⟩, 2.83 Å long", "line": "⟨112⟩", "glide_plane": "{110}", "defect": "Al in place of Nb", "series": ["Substitutes for Nb, and its vacancy, at the 1/2⟨111⟩ edge dislocation in Nb, by defect", "Al in place of Nb at the dislocations of Nb, by dislocation", "Substitutional Al at the 1/2⟨111⟩ edge dislocation in bcc elements, by host"], "definition": "The defect's energy in the perfect crystal less that at its best place found at the core, each over the same cell without it, so that a positive value means attraction. The defect is defined by the atoms added and removed, and may take any shape.", "cell": "A periodic cell of 414 atoms, 8.0 Å long along the line, has two straight dislocations of opposite sign. Each lies 20 Å from the nearest other, and the cell was strained to cancel its mean normal stresses across the line, which leaves shear stresses of up to 0.2 GPa. One dislocation takes the defect.", "method": "Plane-wave PAW DFT in our DFT code, at 0 K, with no vibrations or spin–orbit coupling. Every run has a cutoff of 330 eV (the middle of its fade, and below the program's default for many elements) and Gaussian smearing of 0.25 eV. PBEsol relaxed the structures, at its own lattice. The values in r²SCAN and RPBE are single points on those, scaled to each one's own volume. Each supercell's energy follows our DFT code's search for lower electronic states, magnetic ones included. The reference is a perfect supercell of 216 atoms with the same length along the line. Forces are under 0.02 eV/Å, with the atoms over 11 Å across the line from the defect held, on a 1×1×2 k-mesh that is shifted by a quarter step. Half-shifted meshes of 2×2×8 and 3×3×8 in the two cells, run from the same moments with no new search, change PBEsol's binding by +0.06 eV, which is added to each method's value. They also decide between places within 0.08 eV.", "search": "At the core the learned potential PET-MAD made 47 relaxations, from unlike sites and from random leaps. DFT relaxed 6 structures: the lowest of those and some sites picked for their strain or bonding. The perfect crystal was searched likewise, with 1 in DFT.", "known_errors": "This kind of calculation narrowly missed its check against measurements. r²SCAN gave 9 of 13 bindings within a factor of 1.5 (median error 18%), while H in Al, N in Fe, O in Ta and Ag in Al were 36 to 70% too weak. Differences between like cases had 13 of 16 signs right, but a median error of 53%, where 50% was allowed. That covers only the hosts Al, Fe, Ni, Cu, Ag, Ta and W. In a test with embedded-atom potentials, this cell bound a vacancy 8% more strongly in W and 2% more strongly in Fe than a cell over twice as wide. In 5 DFT repeats, a line at least half as long again changed the binding by 0.015 eV (3%) on average. In 11 random cases, a search twice as wide and from another seed changed none by over 0.03 eV (3%). On nine bindings in Al, Cu, Mo and W, eight of them in smaller cells, r²SCAN in VASP differed by 0.012 eV (2%) on average, and by at most 0.035 eV (9%). On 27 in Al, Nb and Ta it differed by 0.029 eV (4%) on average, and most for Fe, whose moments differed too: by 0.12 eV (14%) in Ta, and by 0.23 eV in Nb, where our DFT code found no binding. In 58 tests of r²SCAN, PBEsol and RPBE on small cells, these settings gave forces within 0.5% of those at 600 eV with the default cores.", "binding_energy_eV": {"PBEsol": 0.28, "r²SCAN": 0.29, "RPBE": 0.3}, "agreement": "All find attraction. They span 0.02 eV, or 7% of their mean size.", "by_place": {"about": "PBEsol's binding at each unlike place that it relaxed, on the relaxations' mesh, plus the finer meshes' change of the best place's binding. So the other rows can be 0.1 eV off.", "columns": ["x from the core's middle (Å)", "y", "the clean site's volume (% over the crystal's)", "nearest atoms", "binding (eV)"], "rows": [[-0.1, -0.8, -3.1, "12 Nb at 2.60–3.14 Å", 0.28], [0.8, -0.8, -3.5, "12 Nb at 2.60–3.17 Å", 0.26], [-1.0, -0.8, -3.5, "12 Nb at 2.60–3.19 Å", 0.26], [-1.9, -0.7, -3.3, "12 Nb at 2.61–3.25 Å", 0.2], [13.4, 0.0, 0.1, "14 Nb at 2.85–3.26 Å", -0.03, "between the dislocations"], [0.4, 1.9, 12.2, "13 Nb at 2.78–3.42 Å", -0.11]]}, "structures_in_PBEsol": {"about": "Of the main states. Atoms are given in Å from the guest, with z along the line, and at the core y normal to {110}. The crystal's nearest neighbours are 2.83 Å apart. A Löwdin charge depends on its basis, and suits only a comparison of the two places.", "clean_core": {"atoms_unlike_the_crystal's_by_common_neighbour_analysis_in_8.02_ang_of_line": {"other": 13}}, "at_the_core": {"ang_from_the_core's_middle": 0.8, "side": "the extra half-plane's (compressed)", "clean_site's_Voronoi_volume_percent_over_the_crystal's": -3.1, "nearest_atoms": "12 Nb at 2.60–3.14 Å", "ang_off_its_site": 0.12, "host_atoms_that_moved_over_0.3_bonds": 0, "Lowdin_charge_e": -0.56, "moment_added_to_the_cell_muB": 0.0, "atoms": ["Al 0.00 0.00 0.00", "Nb -2.58 0.29 -0.12", "Nb 2.59 0.26 0.14", "Nb 0.90 -2.27 -1.33", "Nb -0.91 -2.26 1.35", "Nb -0.85 0.11 -2.75", "Nb 0.86 0.10 2.75", "Nb 0.52 2.50 1.35", "Nb -0.56 2.51 -1.34", "Nb 1.67 0.17 -2.46", "Nb -1.67 0.19 2.48", "Nb -1.81 -2.19 -1.31", "Nb 1.80 -2.21 1.33", "Nb 2.74 2.68 -1.27", "Nb -2.77 2.70 1.29"]}, "in_the_perfect_crystal": {"nearest_atoms": "14 Nb at 2.85–3.23 Å", "ang_off_its_site": 0.0, "host_atoms_that_moved_over_0.3_bonds": 0, "Lowdin_charge_e": -0.6, "moment_added_to_the_cell_muB": 0.0, "atoms": ["Al 0.00 0.00 0.00", "Nb -0.95 2.33 1.34", "Nb 0.95 -2.33 -1.34", "Nb -2.86 0.00 -0.01", "Nb 2.86 0.00 0.01", "Nb 0.95 2.33 -1.34", "Nb -0.95 -2.33 1.34", "Nb -0.94 0.00 -2.71", "Nb 0.94 0.00 2.71", "Nb -1.87 0.00 2.61", "Nb 1.87 0.00 -2.61", "Nb -1.86 2.28 -1.32", "Nb -1.86 -2.28 -1.32", "Nb 1.86 2.28 1.32", "Nb 1.86 -2.28 1.32"]}}, "run_times": ["PBEsol relaxation of the host alone in the dipole's cell, with a search for lower electronic states, in our DFT code (414 atoms): 116 s on one H200.", "a search of a defect's sites and shapes, with the learned potential PET-MAD, 2 runs (216 to 414 atoms): 73 to 165 s each on 16 vCPUs (AMD EPYC).", "PBEsol relaxation of the defect in the dipole's cell, with a search for lower electronic states, in our DFT code, 6 runs (414 atoms): 80 to 87 s each on one H100.", "PBEsol single point of the host alone in the dipole's cell, on a finer mesh, in our DFT code (414 atoms): 38 s on one H200.", "PBEsol single point of the defect in the dipole's cell, on a finer mesh, in our DFT code, 3 runs (414 atoms): 33 to 34 s each on one H100.", "r²SCAN single point of the defect in the dipole's cell, with a search for lower electronic states, in our DFT code (414 atoms): 124 s on one H100.", "r²SCAN single point of the host alone in the dipole's cell, with a search for lower electronic states, in our DFT code (414 atoms): 129 s on one H200.", "RPBE single point of the defect in the dipole's cell, with a search for lower electronic states, in our DFT code (414 atoms): 70 s on one H100.", "RPBE single point of the host alone in the dipole's cell, with a search for lower electronic states, in our DFT code (414 atoms): 71 s on one H200.", "PBEsol relaxation of the host alone in the perfect supercell, with a search for lower electronic states, in our DFT code (216 atoms): 700 s on 16 vCPUs (AMD EPYC).", "PBEsol relaxation of the defect in the perfect supercell, with a search for lower electronic states, in our DFT code (216 atoms): 28 s on one H100.", "PBEsol single point of the host alone in the perfect supercell, on a finer mesh, in our DFT code (216 atoms): 21 s on one H100.", "PBEsol single point of the defect in the perfect supercell, on a finer mesh, in our DFT code (216 atoms): 20 s on one H100.", "r²SCAN single point of the defect in the perfect supercell, with a search for lower electronic states, in our DFT code (216 atoms): 41 s on one H100.", "r²SCAN single point of the host alone in the perfect supercell, with a search for lower electronic states, in our DFT code (216 atoms): 1,502 s on 16 vCPUs (AMD EPYC).", "RPBE single point of the defect in the perfect supercell, with a search for lower electronic states, in our DFT code (216 atoms): 25 s on one H100.", "RPBE single point of the host alone in the perfect supercell, with a search for lower electronic states, in our DFT code (216 atoms): 779 s on 16 vCPUs (AMD EPYC)."]}